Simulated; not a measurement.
{"film": "amorphous In–Ga–Zn oxide (In:Ga:Zn = 1:3:2)", "defect": "an oxygen vacancy", "series": "Oxygen vacancies in amorphous In–Ga–Zn oxide (In:Ga:Zn = 1:3:2), from site to site", "method": "Plane-wave PAW DFT in our DFT code, at the one k-point (¼, ¼, ¼) and at the film's own fixed lattice. r²SCAN found the structures, with the middle of a smooth cutoff at 330 eV in the searches and then at 540 eV. HSE06, DD-PBE0 and HISS are single points at those structures, at 510 eV. DD-PBE0 has 1/ε∞ = 0.294 of exact exchange, by the film's calculated ε∞, and HISS is a double range-separated hybrid. An even number of electrons was relaxed without spin, and then tested for a lower magnetic state in r²SCAN, but in the hybrids only at saddles with a narrow gap. \"HSE06, relaxed\" is no single point, but has each structure converged again in HSE06. At each charge DFT relaxed starting structures about the site, and for a full shell that stayed there a learned potential proposed more. The lowest form at the site was taken, which needn't be the lowest in the cell. Where hops were searched, it then settled, step by step, into any lower minimum that it reaches with its electrons kept, either over less than 0.2 eV or, if that minimum is no hop away, by a way no higher than its lowest hop. Values are for the settled form unless they say otherwise. A vacancy lies at that O site of the perfect film which is left over when all O are matched to those by the least movement, so it can move while trapped electrons stay on some of the same metals. An ionised one often settles at another site, and its main level then includes that move. Annealing, which wasn't done, would let an ionised one find lower sites and the glass close up further about it, and so raise its levels. A hop moves an O or H by over 1.5 Å to another site, or changes what an H is bonded to. It keeps any trapped electrons at every minimum and saddle on its way, and in r²SCAN has a barrier back of at least 0.15 eV. Its barrier is r²SCAN's highest saddle over the start, with no zero-point energy or correction for images. Where it has several, those within 0.1 eV of that one were tested too, and some lower ones, as where its prefactor is large. Its rate adds the waiting time over any of them that lengthens the wait by a quarter or more in some method. An untested one may still be the slowest. A rate is along that one way, and counts no time in any minimum but the start. A hop's end may fall further. A single hop may be undone, so these aren't the activation energies of diffusion. Climbing-image nudged elastic bands (NEBs) ran towards the likeliest neighbouring minima. A saddle was sought at each hump, and any that converged was relaxed down both sides, until saddles, or NEBs with no hump, joined the two ends, or a few rounds had run. The lowest hops found are given, with each sort of end in turn. Rates are from harmonic transition-state theory with quantum modes and no thermal expansion, times Skodje and Truhlar's tunnelling factor for a parabolic barrier. A prefactor is one saddle's rate divided by exp(−barrier/kT), so it includes the zero-point energy, which the barrier leaves out. Every method's rate has r²SCAN's prefactor, in which any other mode within 15 cm⁻¹ of zero counts as 15. The modes are the whole cell's, at the lower cutoff. Structures and charges are r²SCAN's. In, Ga and Zn count as bonded to O within 2.65, 2.35 and 2.5 Å, and to H within 2.45, 2.2 and 2.25. A bond to O is broken or made if it passes that by 0.15 Å on both sides. Coordinates are in Å from the O, the vacant site, the H or the middle of two H.", "film's_making": "The film is modelled by 8 cubic, periodic and stoichiometric cells of 168 atoms, with no surface and no hydrogen of their own. A learned potential cooled each from a melt, at 10 K/ps from 1,900 to 700 K, at no pressure. r²SCAN relaxed the cells to zero pressure, though a cube keeps a shear stress of about 1 GPa, and aged them: it put a vacancy (neutral, and +2) or a proton at each O, or a hydride beside each metal atom, relaxed, undid that and relaxed again, and kept any form that was over 0.04 eV lower with no O–O or metal–metal bond. A wider search can still find lower ones. A sputtered or ALD film isn't made so, and its structure may differ.", "known_errors": "At 34 sites r²SCAN's search was repeated with twice the effort and another seed. Of their 50 lowest barriers, 37 stayed within 0.05 eV. The rest moved by a median of 24%, and three several-fold, mostly as the defect began in another form. At the full cutoff and with opposite finite differences, 12 hops' r²SCAN prefactors moved by 0.08 of a decade (root mean square; 20%), but the harmonic approximation itself wasn't tested. Converged again in cells eight times as large, in r²SCAN at the lower cutoff, 61 barriers moved by 0.10 eV (root mean square; 12% of their mean), and most where the defect rearranges the film widely. Nine more had saddles whose filled level lay over r²SCAN's conduction edge or within 0.3 eV of it, and at least four of those ionised. Even with their electrons kept at the defect, the nine fell by 25% on average (17% in HSE06 at those structures), and two by over 75%. At the same structures, 31 r²SCAN barriers differed in VASP by 0.05 eV (root mean square; 6%). Against the RPA at the same structures, 36 barriers of defects with H were on average 12% lower in r²SCAN, and 7 to 8% in HSE06 and DD-PBE0, while HISS's scattered by 12%. For 24 of bare vacancies, the root mean square difference was 5% in HSE06 and DD-PBE0, 10% in r²SCAN and 14% in HISS. ", "lab_check": "We found no measured barrier or rate that is known to be this defect's, so these values are unchecked. Models of films' anneals and transistors' drift that were built on like calculations have missed their tests against measurements.", "cell": {"atoms": "In12 Ga36 Zn24 O96", "side_Å": 12.78, "film's_density_g/cm³": 5.48}, "site": "cell 3, site 142 (In2GaZn), an O that was chosen at random, apart from its cell's others", "charges": [{"charge": "+2", "start": {"vacant_O_site_in_the_perfect_film": {"its_metals_(and_how_many_O_each_has)": "Ga at 1.85 Å (4 O), In at 2.06 Å (5 O), In at 2.12 Å (5 O), Zn at 2.47 Å (5 O)", "Bader_charge_e": -1.31, "electron's_potential_energy_over_the_mean_at_O_eV": -0.04}}, "search": "12 relaxations at neighbouring places, 44 NEBs and 40 saddles", "hops": [{"hop": "the vacancy moves", "saddles_on_the_way": 3, "at_the_highest": "a rearrangement on the way", "film's_change": {"furthest_move": "O by 2.22 Å", "move_over_0.5_Å": "10 O, 1 In, 3 Zn and 3 Ga", "bonds_broken": "4 In–O, 5 Ga–O and 2 Zn–O", "bonds_made": "5 In–O, 5 Ga–O and 5 Zn–O"}, "saddle": {"its_unstable_mode_moves_most": "O", "moving_O's_metals": "Ga at 1.82 Å (4 O), Zn at 1.97 Å (4 O), In at 2.26 Å (6 O)", "atoms_within_3.5_Å_of_the_moving_O_xyz": "O 0.00 0.00 0.00; Ga 0.78 -1.17 1.15; Zn -1.69 0.96 0.33; In 1.91 0.50 -1.09; Ga -1.56 -2.00 -0.69; O 0.41 1.73 -2.01; O 2.40 -1.20 0.24; O -2.68 -0.62 -0.26; O 0.84 0.14 2.68; O 0.11 -2.78 -0.62; In 1.07 2.26 1.51; O -0.96 2.02 1.98; O 1.59 -0.80 -2.69; O 2.72 1.69 0.43; In -0.33 0.17 -3.24; O 0.28 -2.55 2.23; O -1.70 -1.58 -2.61", "imaginary_wavenumber_cm⁻¹": 94}, "end": {"metals_about_the_emptied_site": "Ga2Zn"}, "end_over_the_start_eV": {"r²SCAN": 0.06, "HSE06": -0.02, "DD-PBE0": -0.06, "HISS": -0.06, "HSE06, relaxed": -0.07}, "barrier_eV": {"r²SCAN": 0.9, "HSE06": 0.92, "DD-PBE0": 0.97, "HISS": 1.16, "HSE06, relaxed": 0.9}, "barrier's_range_across_methods": {"eV": 0.25, "percent_of_their_mean": 26}, "zero-point_change_eV": -0.06, "other_saddles_that_slow_it": [{"over_r²SCAN's_highest_eV": {"r²SCAN": -0.14, "HSE06": -0.19, "DD-PBE0": -0.23, "HISS": -0.31}, "imaginary_wavenumber_cm⁻¹": 38, "zero-point_change_eV": -0.01, "prefactor_THz": {"100 °C": 1.6, "250 °C": 1.5, "400 °C": 1.4}}, {"over_r²SCAN's_highest_eV": {"r²SCAN": -0.15, "HSE06": -0.21, "DD-PBE0": -0.25, "HISS": -0.31}, "imaginary_wavenumber_cm⁻¹": 56, "zero-point_change_eV": -0.02, "prefactor_THz": {"100 °C": 3.6, "250 °C": 3.2, "400 °C": 3.0}}], "rates": {"100 °C": {"prefactor_THz": 43.0, "log10_of_the_rate_per_second": {"r²SCAN": 1.3, "HSE06": 1.2, "DD-PBE0": 0.5, "HISS": -2.0, "HSE06, relaxed": 1.4}, "range_in_decades": 3.4}, "250 °C": {"prefactor_THz": 32.0, "log10_of_the_rate_per_second": {"r²SCAN": 4.4, "HSE06": 4.5, "DD-PBE0": 4.1, "HISS": 2.4, "HSE06, relaxed": 4.7}, "range_in_decades": 2.3}, "400 °C": {"prefactor_THz": 28.0, "log10_of_the_rate_per_second": {"r²SCAN": 6.2, "HSE06": 6.3, "DD-PBE0": 6.0, "HISS": 4.7, "HSE06, relaxed": 6.4}, "range_in_decades": 1.7}}, "notes": ["Its rates count the other saddles given too, while the barrier and the prefactor beside them are those of r²SCAN's highest alone. A height over it is from single points at both saddles, as the search left them, with spin tested only at a narrow gap. Relaxed HSE06 takes HSE06's."]}, {"hop": "the vacancy moves", "saddles_on_the_way": 4, "film's_change": {"furthest_move": "O by 3.10 Å", "move_over_0.5_Å": "12 O, 3 In, 4 Zn and 2 Ga", "bonds_broken": "7 In–O, 4 Ga–O and 3 Zn–O", "bonds_made": "8 In–O, 5 Ga–O and 5 Zn–O"}, "saddle": {"its_unstable_mode_moves_most": "O", "moving_O's_metals": "Zn at 1.90 Å (4 O), In at 2.22 Å (5 O), In at 2.22 Å (6 O)", "atoms_within_3.5_Å_of_the_moving_O_xyz": "O 0.00 0.00 0.00; Zn -1.52 0.57 0.99; In 2.15 0.23 0.49; In 0.17 1.57 -1.56; Ga -0.03 -1.98 1.40; O 1.92 0.32 -1.60; O -1.63 -1.16 1.80; O 1.57 2.35 0.44; O 1.94 -1.84 1.15; Zn -1.14 -2.45 -1.42; O -0.71 1.96 2.23; O -0.12 -3.27 0.03; O -2.93 1.48 0.04; O -0.69 3.33 -0.64", "imaginary_wavenumber_cm⁻¹": 75}, "end": {"metals_about_the_emptied_site": "InZn3"}, "end_over_the_start_eV": {"r²SCAN": -0.71, "HSE06": -0.85, "DD-PBE0": -0.88, "HISS": -0.84, "HSE06, relaxed": -0.87}, "barrier_eV": {"r²SCAN": 1.05, "HSE06": 1.04, "DD-PBE0": 1.09, "HISS": 1.26, "HSE06, relaxed": 1.02}, "barrier's_range_across_methods": {"eV": 0.25, "percent_of_their_mean": 23}, "zero-point_change_eV": -0.04, "other_saddles_that_slow_it": [{"over_r²SCAN's_highest_eV": {"r²SCAN": -0.03, "HSE06": -0.03, "DD-PBE0": -0.06, "HISS": -0.14}, "imaginary_wavenumber_cm⁻¹": 55, "zero-point_change_eV": -0.01, "prefactor_THz": {"100 °C": 1.1, "250 °C": 1.0, "400 °C": 1.0}}], "rates": {"100 °C": {"prefactor_THz": 19.0, "log10_of_the_rate_per_second": {"r²SCAN": -1.8, "HSE06": -1.6, "DD-PBE0": -1.9, "HISS": -3.9, "HSE06, relaxed": -1.3}, "range_in_decades": 2.6}, "250 °C": {"prefactor_THz": 15.0, "log10_of_the_rate_per_second": {"r²SCAN": 2.1, "HSE06": 2.3, "DD-PBE0": 2.1, "HISS": 0.8, "HSE06, relaxed": 2.5}, "range_in_decades": 1.7}, "400 °C": {"prefactor_THz": 14.0, "log10_of_the_rate_per_second": {"r²SCAN": 4.3, "HSE06": 4.4, "DD-PBE0": 4.3, "HISS": 3.3, "HSE06, relaxed": 4.6}, "range_in_decades": 1.3}}, "notes": ["Its rates count the other saddle given too, while the barrier and the prefactor beside them are those of r²SCAN's highest alone. A height over it is from single points at both saddles, as the search left them, with spin tested only at a narrow gap. Relaxed HSE06 takes HSE06's."]}, {"hop": "the vacancy moves", "saddles_on_the_way": 4, "film's_change": {"furthest_move": "O by 2.09 Å", "move_over_0.5_Å": "16 O, 2 In, 4 Zn and 1 Ga", "bonds_broken": "5 In–O, 2 Ga–O and 8 Zn–O", "bonds_made": "7 In–O, 3 Ga–O and 5 Zn–O"}, "saddle": {"its_unstable_mode_moves_most": "O", "moving_O's_metals": "Ga at 1.80 Å (4 O), In at 2.04 Å (6 O)", "atoms_within_3.5_Å_of_the_moving_O_xyz": "O 0.00 0.00 0.00; Ga -1.49 -1.01 0.11; In 1.06 1.44 -0.97; O 2.25 1.31 0.73; O -1.16 -1.96 1.64; O -1.44 -2.11 -1.40; In 0.57 -2.46 -1.70; O -3.06 -0.10 0.25; In -1.07 1.75 2.31; In 0.80 -2.41 1.97; Zn -2.83 1.59 -0.61; O 0.43 1.39 -2.97", "imaginary_wavenumber_cm⁻¹": 177}, "end": {"metals_about_the_emptied_site": "In2Ga"}, "end_over_the_start_eV": {"r²SCAN": -0.09, "HSE06": -0.25, "DD-PBE0": -0.29, "HISS": -0.35}, "barrier_eV": {"r²SCAN": 1.14, "HSE06": 1.12, "DD-PBE0": 1.15, "HISS": 1.24, "HSE06, relaxed": 1.08}, "barrier's_range_across_methods": {"eV": 0.16, "percent_of_their_mean": 14}, "zero-point_change_eV": 0.0, "rates": {"100 °C": {"prefactor_THz": 3.8, "log10_of_the_rate_per_second": {"r²SCAN": -2.8, "HSE06": -2.6, "DD-PBE0": -3.0, "HISS": -4.2, "HSE06, relaxed": -2.0}, "range_in_decades": 2.2}, "250 °C": {"prefactor_THz": 3.8, "log10_of_the_rate_per_second": {"r²SCAN": 1.6, "HSE06": 1.7, "DD-PBE0": 1.5, "HISS": 0.6, "HSE06, relaxed": 2.2}, "range_in_decades": 1.6}, "400 °C": {"prefactor_THz": 3.8, "log10_of_the_rate_per_second": {"r²SCAN": 4.1, "HSE06": 4.2, "DD-PBE0": 4.0, "HISS": 3.3, "HSE06, relaxed": 4.5}, "range_in_decades": 1.2}}, "notes": ["At the end, relaxing in HSE06 led to another structure, with a move of 0.7 Å, so that has no value."]}]}, {"charge": "0", "start": {"vacant_O_site_in_the_perfect_film": {"its_metals_(and_how_many_O_each_has)": "Ga at 1.85 Å (4 O), In at 2.06 Å (5 O), In at 2.12 Å (5 O), Zn at 2.47 Å (5 O)", "Bader_charge_e": -1.31, "electron's_potential_energy_over_the_mean_at_O_eV": -0.04}, "trapped_electrons": {"of_the_highest_filled_level": "In with 3 O has 20% (and gains 0.73 e), Ga with 3 O has 13% (and gains 0.46 e)", "closest_of_those_metals": "In–Ga at 2.67 Å, against 3.45 in the perfect film"}}, "search": "13 relaxations at neighbouring places, 23 NEBs and 21 saddles", "ionising": "It can give electrons to the conduction band. In r²SCAN the lowest such way found has its top 1.52 eV over the start. That is only an upper bound, and has no rate, since the band lies well over its true edge at this k-point.", "hops": [{"hop": "the vacancy moves", "saddles_on_the_way": 3, "film's_change": {"furthest_move": "O by 3.38 Å", "move_over_0.5_Å": "1 O, 1 Zn and 1 In", "bonds_broken": "1 In–O and 3 Zn–O", "bonds_made": "2 In–O, 1 Ga–O and 1 Zn–O"}, "saddle": {"its_unstable_mode_moves_most": "O", "moving_O's_metals": "Ga at 1.85 Å (4 O), Zn at 1.98 Å (4 O), In at 2.07 Å (5 O)", "atoms_within_3.5_Å_of_the_moving_O_xyz": "O 0.00 0.00 0.00; Ga -0.61 -1.57 0.76; Zn -1.72 0.94 0.24; In 1.83 0.93 -0.22; O -2.30 -0.82 0.94; O 1.37 1.00 -2.29; O -0.35 -2.86 -0.61; O -1.06 2.42 1.44; In 0.08 0.86 2.90; O 2.43 -1.86 0.76; O 1.13 2.97 -0.38; Zn -1.47 -2.01 -2.10; O -0.11 -2.43 2.30", "imaginary_wavenumber_cm⁻¹": 132}, "end": {"trapped_electrons": {"of_the_highest_filled_level": "In with 4 O has 23% (and gains 0.72 e), Zn with 3 O has 18% (and gains 0.36 e)", "closest_of_those_metals": "In–Zn at 2.64 Å, against 3.20 in the perfect film"}, "metals_about_the_emptied_site": "InZn3"}, "end_over_the_start_eV": {"r²SCAN": -0.49, "HSE06": -0.56, "DD-PBE0": -0.57, "HISS": -0.63, "HSE06, relaxed": -0.57}, "barrier_eV": {"r²SCAN": 0.96, "HSE06": 1.28, "DD-PBE0": 1.53, "HISS": 2.0, "HSE06, relaxed": 1.29}, "barrier's_range_across_methods": {"eV": 1.04, "percent_of_their_mean": 74}, "zero-point_change_eV": -0.12, "rates": {"100 °C": {"prefactor_THz": 850.0, "log10_of_the_rate_per_second": {"DD-PBE0": -5.8}}, "250 °C": {"prefactor_THz": 510.0, "log10_of_the_rate_per_second": {"DD-PBE0": -0.1}}, "400 °C": {"prefactor_THz": 410.0, "log10_of_the_rate_per_second": {"DD-PBE0": 3.1}}}, "notes": ["At the saddle, in r²SCAN, HSE06, HISS and relaxed HSE06, the highest filled level lies over the conduction edge or within 0.3 eV of it, so in a larger cell the band may take its electrons."]}]}], "note_on_the_runs": "A run of rough relaxations has up to four, with the time of all and the steps of the longest.", "run_times": ["rough r²SCAN relaxations of a search, in our DFT code, 7 runs (167 atoms): 77 to 528 s each on 8 vCPUs (AMD EPYC).", "rough r²SCAN bands, with their saddles and descents, in our DFT code, 67 runs (167 atoms): 90 to 1,876 s each on 8 vCPUs (AMD EPYC, Intel Xeon).", "r²SCAN saddle search and single point, in our DFT code, 5 runs (167 atoms): 176 to 327 s each on 8 vCPUs (AMD EPYC).", "single points in HSE06, DD-PBE0, HISS, with the search for lower states, in our DFT code, 8 runs (167 atoms): 37 to 218 s each on one H200.", "HSE06 saddle search and single point, in our DFT code, 4 runs (167 atoms): 33 to 54 s each on one H200.", "r²SCAN relaxation and single point, in our DFT code, 4 runs (167 atoms): 192 to 253 s each on 8 vCPUs (AMD EPYC, Intel Xeon).", "HSE06 relaxation and single point, in our DFT code, 4 runs (167 atoms): 20 to 25 s each on one H200.", "the whole cell's rough r²SCAN force constants, by finite differences, in our DFT code, 6 runs (167 atoms): 152 to 197 s each on one H200.", "the whole cell's rough r²SCAN force constants, by finite differences, in our DFT code, 4 runs (167 atoms): 165 to 180 s each on one H100.", "single points in r²SCAN, HSE06, DD-PBE0, HISS, with the search for lower states, in our DFT code, 9 runs (167 atoms): 39 to 209 s each on one H100."]}